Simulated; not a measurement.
{"formula": "BaBiO(AsO4)", "space_group": "P-1", "property": "band gap", "method": {"name": "HSE06, without phonons or spin–orbit coupling, but for the values that name the coupling", "program": "dft", "known_error": "In our tests on 56 compounds of Tl, Pb or Bi, HSE06 without spin–orbit coupling missed the measured gap by 0.5 eV on average, and was usually too wide."}, "notes": ["The change that spin–orbit coupling makes to the gap is from HSE06 made self-consistent with it.", "In our tests on 16 gaps under 4 eV, HSE06 with the coupling was 0.2 eV narrower than measured on average, and it can be 1 eV narrower in an ionic crystal.", "Coordinates of k are in the reciprocal axes of the conventional cell."], "values": {"band_gap_eV": 4.75, "gap_type": "direct", "valence_top_at": "zone-boundary point k = (0.5, −0.5, 0)", "conduction_bottom_at": "zone-boundary point k = (0.5, −0.5, 0)", "least_direct_gap_eV": 4.75, "band_gap_with_spin_orbit_eV": 4.41, "least_direct_gap_with_spin_orbit_eV": 4.41}, "structure": {"cell": {"a": 6.257, "b": 7.193, "c": 7.257, "alpha": 106.93, "beta": 103.16, "gamma": 108.85}, "sites": [["Ba", "2i", 0.1871, 0.3371, 0.1311], ["Bi", "2i", 0.3872, 0.9521, 0.7444], ["As", "2i", 0.1777, 0.3537, 0.6523], ["O", "2i", 0.0229, 0.6374, 0.2312], ["O", "2i", 0.0423, 0.178, 0.4032], ["O", "2i", 0.2746, 0.9672, 0.9954], ["O", "2i", 0.3414, 0.5939, 0.6507], ["O", "2i", 0.3867, 0.294, 0.7913]], "relaxed_in": "r²SCAN", "starting_structure": "a guess, made by putting other elements into another crystal's structure, and relaxing or resizing it with learned potentials"}, "ground_state": {"method": "r²SCAN", "program": "dft", "energy_above_hull_meV_per_atom": 2, "band_gap_eV": 4.0, "band_gap_with_spin_orbit_eV": 3.68, "magnetic_order": "none"}, "run_times": {"this_property": ["HSE06 single point with band energies, 2 runs (16 atoms): 15 s (18 k-points, bands at 1 k-point) and 24 s (3×3×3 k-mesh, bands at 7 k-points) on 16 vCPUs (AMD EPYC).", "HSE06+SOC single point with band energies (16 atoms, 18 k-points, bands at 1 k-point): 2.1 min on 16 vCPUs (AMD EPYC).", "Together these used 43 vCPU-minutes."]}}